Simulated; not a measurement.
{"property": "local vibrational modes of a defect", "host": "α-Al₂O₃", "formula": "Al2O3", "defect": "Cl on a site of O paired with N on a site of O", "symbol": "Cl_O–N_O", "charge": "0", "space_group_of_the_host": "R-3c", "series": ["Local modes of N on a site of O paired with another defect, in α-Al₂O₃", "Local modes of Cl_O–N_O in α-Al₂O₃, by charge", "Local modes of Cl_O–N_O(0) across hosts"], "method": "Every value is calculated by DFT, and not measured, in the plane-wave PAW program VASP 6.6.1, and is in the meta-GGA r²SCAN unless it's under another method's name. The cell has 80 sites, on the lattice of r²SCAN in our DFT code, with one mean-value k-point, a cutoff of 500 eV and the PAW files Al, Cl_GW, N_GW_new and O_GW_new. Each run began with a rough one in PBEsol. The form and spin that it starts from were the lowest at this charge in HSE06, in a search of many sites, shapes and spins in our DFT code, on an earlier build, in which this charge is stable for some Fermi levels. That leaves out states whose carrier spreads into the host's bands. Such a search misses a lower form in about 4% of cases. r²SCAN relaxed that start, and moved the light atom (N#1) by ±0.02 Å along three axes. The other force constants began as the perfect supercell's in r²SCAN, with guessed springs for new bonds. Those that a local mode needs were then calculated, by further moves along it, until at least 95% of it lay along calculated moves. That analysis is by our own code. To compare methods, the screened hybrid HSE06 and the GGAs PBEsol and RPBE were each set to relax the defect in that cell, and to move it there along the highest of those modes, up to three (only the highest of a degenerate set), allowing for a small change in their shape. All keep that one lattice. Each method's own would change its values. There is no dispersion term, spin–orbit coupling, temperature or zero-point expansion of the lattice.", "lab_check": "For modes of heavier atoms, r²SCAN passed a check against 45 measured lines in semiconductors, with none in an oxide. It found no mode for one. Its harmonic values of the rest were 2.0% off on average and 9% at worst, and its changes between defects in one host were 8% off, with the right sign in 269 of the 270 that were over 3%. HSE06 was about 2% off, and PBEsol and RPBE 3 to 4% too low. Over both H and heavier atoms, 45 isotope shifts were 4.6% off. Most of the measured lines were read in abstracts, reviews and tables, and no mode in a gap of the host's bands was among them.", "known_error": "In 95 defects in oxides, nitrides and other crystals with wide gaps, a cell of about twice this size changed local modes by 0.5% on average and 2.6% at most, but for one that relaxed otherwise. A 2×2×2 k-mesh changed those of about 120 defects by 0.2% on average and 3% at most. Harder PAW files at 950 eV changed 115 defects' modes by 0.5% on average and 7% at most. Moving every atom changed three defects' by at most 0.2%. A mode near a band's edge can count as local in one cell and not in another, and one can be missed if it's weakly localised, above all in a gap, or if it lies mostly on a displaced neighbour. Under 1,000 cm⁻¹ HSE06's values, which come from its forces, are now and then rough. ", "definitions": "A local mode here lies outside the perfect crystal's phonon bands (over 1% above their top, or in a gap and 2.5% clear of them), and has at least 30% of its kinetic energy on the light atoms and their neighbours. The defect's other atoms may have modes of their own, which are given apart, and only where they were calculated and lie over 2% above the bands. The point group is that of the atoms within about 3 Å of the defect, to 0.05 Å. Modes that it makes degenerate are given as one, at their mean, since the cell's shape and its k-points can split them, and can lower the point group too. Wavenumbers are harmonic unless they're called anharmonic, and are for each element's commonest isotope. Whether a mode shows in infrared absorption or Raman scattering isn't calculated. A light atom's force constants and own wavenumbers are with every other atom held, along its three principal axes, and aren't lines of a spectrum. Its quartiles are those of the wavenumbers among which its kinetic energy along that axis is shared once all atoms move. Inside the host's bands these are rough, since they rest mostly on the perfect crystal's force constants, and are no sharp lines. A small v is a vacancy.", "structure_in_r²SCAN": {"shape": "One Cl lies on a 4-fold site of O, with 4 Al at 2.10 to 2.27 Å, 1 N at 2.66 Å and 5 O at 2.68 to 2.72 Å. One N lies on a 4-fold site of O, with 4 Al at 1.83 to 1.92 Å. Those two atoms are 2.66 Å apart.", "point_group": "C1", "atoms_Å": {"N#1": "0.000 0.000 0.000", "Al#2": "0.919 -1.369 0.789", "Al#3": "0.967 1.345 -0.782", "Al#4": "-1.274 0.071 -1.399", "Al#5": "-1.315 0.105 1.393", "Cl#6": "-2.253 -1.418 0.003"}, "largest_force_left_eV/Å": 0.003}, "electrons_in_r²SCAN": {"net_spin_μB": 0, "least_gap_within_one_spin_at_the_k_point_eV": 6.57, "energies_of_other_net_spins_above_it_unrelaxed_eV": {"2 μB": 7.12}}, "top_of_the_host's_phonon_bands_in_r²SCAN": "877 cm⁻¹, from the force constants of a perfect cell of 190 sites. Those lack the long-range field of the longest longitudinal optical waves, which may lie higher, or in a gap. Without that field a gap among the optical bands can also close, and a mode in it then isn't listed.", "local_modes": [{"r²SCAN_wavenumber_cm⁻¹": 932, "degeneracy": 1, "lies": "6% above the host's phonon bands", "shares_of_its_kinetic_energy": {"N#1": 0.72, "Al#2": 0.06, "Al#3": 0.04}, "moves_for_a_longest_of_1": {"N#1": "-0.13 0.72 -0.68", "Al#2": "0.09 -0.15 0.11", "Al#3": "-0.05 -0.12 0.10", "Al#4": "0.03 -0.05 0.07", "Al#5": "-0.01 -0.04 0.05"}, "changes_of_bonds_with_those_moves": {"N#1–Al#2": 1.11, "N#1–Al#3": -0.9, "N#1–Al#4": -0.7, "N#1–Al#5": 0.4}, "direction_of_N#1's_move": "47° from the c axis", "isotopes_in_r²SCAN": [{"change": "¹⁵N in place of ¹⁴N at N#1", "wavenumber_cm⁻¹": 910, "shift_cm⁻¹": -21.9}], "by_method_cm⁻¹": {"r²SCAN": 932, "HSE06": 929, "PBEsol": 916, "RPBE": 929}, "methods'_range_as_%_of_their_mean": 1.7}], "light_atoms_in_r²SCAN": [{"atom": "N#1", "neighbours_Å": {"Al#2": 1.828, "Al#3": 1.832, "Al#4": 1.893, "Al#5": 1.919}, "principal_axes": [{"axis": "0.12 -0.72 0.69", "force_constant_eV/Å²": 36.9, "own_wavenumber_cm⁻¹": 847, "quartiles_cm⁻¹": [810, 930, 930]}, {"axis": "-0.99 -0.08 0.09", "force_constant_eV/Å²": 28.4, "own_wavenumber_cm⁻¹": 743, "quartiles_cm⁻¹": [710, 790, 850]}, {"axis": "0.01 0.69 0.72", "force_constant_eV/Å²": 16.7, "own_wavenumber_cm⁻¹": 570, "quartiles_cm⁻¹": [480, 570, 660]}]}], "bonds_by_method_Å": {"mean from N#1 to Al#2, Al#3 and Al#4": {"r²SCAN": 1.851, "HSE06": 1.851, "PBEsol": 1.852, "RPBE": 1.849}}, "host_crystal": {"primitive_cell_Å": ["-4.7596 0.0000 0.0000", "2.3798 -4.1219 0.0000", "-2.3798 1.3740 4.3321"], "supercell_matrices": {"80 sites": [[-2, -2, 0], [-2, 0, 0], [0, 0, -2]]}}, "run_times": ["r²SCAN relaxation, force constants and local modes, in VASP, in the small cell (80 atoms): 1,136 s on 16 vCPUs (AMD EPYC).", "HSE06 relaxation and displacements, in VASP, in the small cell (80 atoms): 1,011 s on 16 vCPUs (AMD EPYC).", "PBEsol relaxation and displacements, in VASP, in the small cell (80 atoms): 223 s on 16 vCPUs (AMD EPYC).", "RPBE relaxation and displacements, in VASP, in the small cell (80 atoms): 248 s on 16 vCPUs (AMD EPYC).", "r²SCAN single point at another spin, in VASP, in the small cell (80 atoms): 118 s on 16 vCPUs (AMD EPYC)."]}